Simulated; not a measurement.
{"reaction": "Cu(dmap)2 + BCl3 → Cu(dmap)Cl + BCl2OCH(CH2N(CH3)2)(CH3)", "what": "Exchange of ligands in the gas: dmap on Cu changes places with Cl on the B of BCl3.", "abbreviations": {"dmap": "1-dimethylamino-2-propoxide, C5H12NO"}, "about": "One reaction of two uncharged molecules in the gas. The first is a precursor for atomic layer or chemical vapour deposition, a fragment of one or the product of its earlier exchanges, and the other a co-reactant, etchant, by-product or radical that it may meet. Such reactions run where doses overlap, and are only analogues of those on a surface. The reaction was listed by rule, so the same pair may react faster in another way, and its molecules may never have been made. Each is taken as a monomer, though some, such as BH3 and many of Al's, dimerise. Formulas show which atoms are joined, and no multiple bonds.", "method": {"program": "PySCF 2.15.1, in Gaussian basis sets with density fitting. Elements beyond Kr have scalar-relativistic core potentials, and lighter ones no relativity.", "search": "The learned potential OrbMol-v2 searched each molecule's shapes, conformers and spins. It sought the path from random guesses with the bonds half made, and by drawing the free molecules together, and followed each saddle down on both sides. Isomers of one complex are taken to interconvert freely.", "structures": "The lowest few forms of each molecule and the lowest path's saddles were relaxed in ωB97X-D3(BJ), in def2-TZVP with def2-SVP on C and H. So were that path's intermediates, and the reactants' complex and the deepest one where the potential binds them by over 34 kJ/mol, in one whole spin. That functional also gave the harmonic vibrations (by finite differences), the dipoles, the Mayer bond orders and the Hirshfeld charges, whose free atoms are spherical, spin-restricted Hartree–Fock ones.", "energies": "Single points on those structures in def2-TZVPD, with no counterpoise correction. ωB97M-V is the main method, and each molecule has the spin that is lowest in it. Open shells are unrestricted, and so is a singlet saddle, pair's complex or molecule with a partly filled d shell, where ωB97X-D3(BJ) finds that lower. Those states were tested for stability only in that functional, from which the others start. The d⁰ molecules of Cr, Ru and Os were tested too, unless a doubt says otherwise, but are taken as open shells only where all four functionals prefer that by 8 kJ/mol or more, since exact exchange favours it. Other singlet molecules are restricted and untested. r²SCAN has no exact exchange, and usually puts barriers too low. Spin–orbit coupling is left out, but for the levels of free O, OH and halogen atoms, which are from separate first-order PBE0 runs in our DFT code.", "thermal_terms": "Ideal gases at 1 bar, of rigid rotors with unscaled harmonic vibrations, each in one conformer. The entropy of modes under about 100 cm⁻¹ is damped by Grimme's formula. All the methods share these terms.", "rates": "Transition-state theory from the free reactants over each saddle, with Eckart's tunnelling. That is in series with their meeting, as hard spheres 5 Å across, and with the products' parting, by detailed balance with such a meeting (or for a single product, with its falling apart at kT/h). They're forward rates, in the limit of high pressure, with any complex in a steady state. An error of 10 kJ/mol changes one eightfold at 300 °C. The shared entropies' error can be tenfold too, and isn't in the spread."}, "known_errors": ["Against measurements on small molecules, ωB97M-V missed three of our five marks. Its reaction enthalpies are off by 7 kJ/mol on average (8%) in 27 cases with no transition metal, which passed, and by 20 (24%) in 14 with one, which missed. Its 16 rates of abstraction are off threefold on average, which passed. Its 12 other rates are off twentyfold, and their changes between like cases by 106%, which missed. The worst are its only two of transition metals: Ti(NMe2)4 with NH3 is ten million times too slow, for no known reason, and Fe(CO)4 with H2, which changes spin, 20,000 times too fast. Its 20 activation energies are off by 7 kJ/mol (42%), which missed. In that order CCSD(T), which lacks that Ti case, is off by 6%, 16%, elevenfold, eightfold and 21%. Four more cases have no calculated rate. Nearly all the rates are of silanes and germanes, and none is of Mo, W, Ru, Rh or Ir, nor of an exchange between centres, a silylation, an addition to an oxo or a transfer of O.", "In 47 random cases with a rate, most of them small, a separate search from other random starts gave one over ten times higher in 1 (2%), by 300,000 times, and over ten times lower in 2.", "DFT refines only the potential's lowest saddle for a stage, unless that fails. "], "molecules": {"Cu(dmap)2": {"spin": "doublet", "reacting_bonds": ["Cu–O 1.88 Å, order 0.75; summed over that group's 2 donor atoms, 1.17"], "charges_e": ["Cu +0.57"], "dipole_D": 0.18, "symmetry_number": 2}, "BCl3": {"spin": "singlet", "reacting_bonds": ["B–Cl 1.74 Å, order 1.33"], "charges_e": ["B +0.16"], "dipole_D": 0.0, "symmetry_number": 6}, "Cu(dmap)Cl": {"spin": "doublet", "reacting_bonds": ["Cu–Cl 2.14 Å, order 0.95"], "charges_e": ["Cu +0.57"], "dipole_D": 6.27, "symmetry_number": 1}, "BCl2OCH(CH2N(CH3)2)(CH3)": {"spin": "singlet", "reacting_bonds": ["B–O 1.41 Å, order 1.22; summed over that group's 2 donor atoms, 1.96"], "charges_e": ["B +0.13"], "dipole_D": 7.2, "symmetry_number": 1}}, "reaction_enthalpy_at_298_K_kJ_mol": {"ωB97M-V": -132.8, "PW6B95-D3(BJ)": -132.0, "PBE0-D3(BJ)": -132.8, "r²SCAN-D4": -120.1, "range": "12.7 kJ/mol, 10% of their mean size", "signs": "agree"}, "of_which_zero_point_kJ_mol": 8.9, "reaction_entropy_at_298_K_J_mol_K": 16.4, "ωB97M-V_reaction_free_energy_at_1_bar_kJ_mol": {"100 °C": -139.2, "200 °C": -141.2, "300 °C": -143.2, "400 °C": -145.3}, "paths": [{"whole_spin": "doublet", "tries": 264, "path": "The lowest found. A lower one may exist.", "stages": [{"imaginary_mode_cm-1": "78i", "enthalpy_over_the_free_reactants_at_298_K_kJ_mol": {"ωB97M-V": -150.6, "PW6B95-D3(BJ)": -142.6, "PBE0-D3(BJ)": -144.7, "r²SCAN-D4": -138.2, "range": "12.4 kJ/mol, 9% of their mean size", "signs": "agree"}, "of_which_zero_point_kJ_mol": 8.6, "entropy_at_298_K_J_mol_K": -185.4, "parting": ["Cu–N 2.12 Å, order 0.38", "B–Cl 2.51 Å, order 0.31"], "forming": ["Cu–Cl 2.27 Å, order 0.72", "B–O 1.36 Å, order 1.33"], "charge_on_the_first_reactants_atoms_e": 0.38, "spin_on_them": 0.96, "structure_Å": "Cu 0.00 0.00 0.00; C -0.03 1.87 -4.62; H 0.95 2.14 -5.05; H -0.59 2.79 -4.39; H -0.59 1.30 -5.37; C 0.15 1.02 -3.36; H 0.73 0.12 -3.61; O -1.14 0.63 -2.88; C 0.86 1.82 -2.28; H 0.16 2.57 -1.88; H 1.69 2.38 -2.76; N 1.43 1.07 -1.13; C 2.46 0.11 -1.57; H 2.91 -0.35 -0.68; H 2.00 -0.69 -2.17; H 3.25 0.62 -2.15; C 2.07 2.06 -0.25; H 1.32 2.77 0.12; H 2.50 1.55 0.62; H 2.86 2.61 -0.80; C 0.48 0.81 3.97; H 0.56 1.90 3.85; H 1.48 0.41 4.19; H -0.18 0.59 4.83; C -0.05 0.17 2.69; H -0.14 -0.92 2.86; O 0.81 0.44 1.62; C -1.43 0.72 2.32; H -1.33 1.81 2.22; H -2.21 0.50 3.06; N -1.82 0.18 0.99; C -2.49 -1.12 1.12; H -1.83 -1.83 1.64; H -3.43 -1.00 1.70; H -2.71 -1.52 0.13; C -2.69 1.13 0.27; H -3.61 1.33 0.85; H -2.15 2.08 0.13; H -2.95 0.72 -0.71; Cl -1.05 -1.55 -4.57; B -1.65 -0.59 -3.19; Cl -0.37 -1.77 -1.37; Cl -3.32 -0.92 -2.68"}], "lowest_complexes_found": [{"what": "the products' complex", "enthalpy_over_the_free_reactants_at_298_K_kJ_mol": {"ωB97M-V": -217.1, "PW6B95-D3(BJ)": -209.8, "PBE0-D3(BJ)": -209.6, "r²SCAN-D4": -195.7, "range": "21.4 kJ/mol, 10% of their mean size", "signs": "agree"}, "entropy_at_298_K_J_mol_K": -188.0, "parting": ["Cu–O 2.08 Å, order 0.27", "B–Cl 4.00 Å, order 0.02"], "forming": ["Cu–Cl 2.20 Å, order 0.88", "B–O 1.43 Å, order 0.95; summed over that group's 2 donor atoms, 1.73"], "charge_on_the_first_reactants_atoms_e": 0.6, "spin_on_them": 0.93}, {"what": "the reactants' complex", "enthalpy_over_the_free_reactants_at_298_K_kJ_mol": {"ωB97M-V": -180.6, "PW6B95-D3(BJ)": -174.5, "PBE0-D3(BJ)": -174.9, "r²SCAN-D4": -162.9, "range": "17.7 kJ/mol, 10% of their mean size", "signs": "agree"}, "entropy_at_298_K_J_mol_K": -197.9, "parting": ["Cu–O 2.05 Å, order 0.34; summed over that group's 2 donor atoms, 0.76", "B–Cl 1.90 Å, order 0.97"], "forming": ["Cu–Cl 2.70 Å, order 0.24", "B–O 1.47 Å, order 0.82"], "charge_on_the_first_reactants_atoms_e": 0.4, "spin_on_them": 1.0}]}], "rates": {"°C": [100, 200, 300, 400], "log10_rate_constant_cm3_per_molecule_and_s": {"ωB97M-V": [-9.6, -9.6, -9.5, -9.5], "PW6B95-D3(BJ)": [-9.6, -9.6, -9.5, -9.5], "PBE0-D3(BJ)": [-9.6, -9.6, -9.5, -9.5], "r²SCAN-D4": [-9.6, -9.6, -9.5, -9.5], "range": [0.0, 0.0, 0.0, 0.0]}, "ωB97M-V_log10_chance_per_collision": [0.0, 0.0, 0.0, 0.0], "ωB97M-V_limited_at_300_°C_by": "the reactants' meeting, so this is only a ceiling, and the need to line up can make the real rate far lower", "ωB97M-V_tunnelling_factor_at_the_highest_saddle": [1.0, 1.0, 1.0, 1.0]}, "doubts": ["Some of these results are doubtful; see the notes after them."], "notes_on_the_results": {"doubts": ["Its highest saddle lies below the free reactants in electronic energy, where transition-state theory overstates the rate. No barrier was sought on the way into the complex before it."]}, "run_times": ["search over shapes, conformers and spins, with the learned potential OrbMol-v2 (39 atoms): 197 s on 16 vCPUs (AMD EPYC).", "ωB97X-D3(BJ) relaxations and vibrations, and single points in four functionals, in PySCF (39 atoms): 6,426 s on 32 vCPUs (AMD EPYC).", "search over shapes, conformers and spins, with the learned potential OrbMol-v2, 3 runs (4 to 22 atoms): 11 to 100 s each on 4 vCPUs (AMD EPYC, Intel Xeon).", "ωB97X-D3(BJ) relaxations and vibrations, and single points in four functionals, in PySCF (4 atoms): 66 s on 4 vCPUs (AMD EPYC).", "ωB97X-D3(BJ) relaxations and vibrations, and single points in four functionals, in PySCF, 2 runs (21 to 22 atoms): 2,264 to 3,442 s each on 8 vCPUs (AMD EPYC, Intel Xeon).", "search for a reaction's path, with the learned potential OrbMol-v2 (43 atoms): 4,206 s on 16 vCPUs (AMD EPYC).", "ωB97X-D3(BJ) saddle search and vibrations, and single points in four functionals, in PySCF (43 atoms): 31,902 s on 32 vCPUs (AMD EPYC).", "ωB97X-D3(BJ) relaxation of a complex, its vibrations, and single points in four functionals, in PySCF, 2 runs (43 atoms): 25,823 to 36,143 s each on 32 vCPUs (AMD EPYC, Intel Xeon).", "search for a reaction's path, with the learned potential OrbMol-v2 (43 atoms): 4,772 s on 32 vCPUs (AMD EPYC)."]}